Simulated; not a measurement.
{"series": "B at the Σ5 (310)[001] symmetric tilt boundary of bcc metals", "what_changes": "the host", "about": "These values are gathered from the members' own records, and the series may have further members that aren't given here. A pair of members is compared in the methods that have both. The methods disagree on it if two put it in opposite orders, each by more than any stated margin, and it's otherwise too close to tell if one is within that margin. Signs are counted likewise. A percentage is null where the mean size is within the margin. Agreement between methods doesn't show that they're right.", "quantities": [{"quantity": "segregation energy, in eV: the guest's lowest form at the boundary less its lowest in the bulk, so negative where it's bound", "methods_and_checks": ["r²SCAN relaxations, from a learned potential's search, with the other methods as single points on those structures, scaled to their own lattices. They're at 0 K, with one guest in a small periodic cell. In our tests on 14 cases in metals, twice the area moved the lowest segregation energy by 0.04 eV on average (6% of the mean size, and at most 0.20 eV), and the change in the work of separation by 0.05 eV on average (5% of the mean size, and at most 0.39 eV). Harder searches on other potentials found a form over 0.05 eV lower, in the bulk or at the boundary, in none of 40 random cases, and on the faces in 1 of 40. This sort missed its lab check, of segregation energies in metals. Differences between guests' enthalpies in one metal were off by 0.43 eV, or 139% of their measured size. The median of three of our higher-energy boundaries stood for a polycrystal. Ours is the lowest site's energy at 0 K, while a measurement is made hot, and averages over many sites."], "members": [{"member": "Mo", "r²SCAN": -3.37, "PBEsol": -3.42, "RPBE": -3.13}, {"member": "W", "r²SCAN": -4.27, "PBEsol": -4.24, "RPBE": -3.93}], "agreement": {"margin": 0.05, "all methods": {"on_each_member's_sign": {"agree": 2, "disagree": 0}, "on_each_pair's_order": {"agree": 1, "disagree": 0}}, "PBEsol against r²SCAN": {"on_each_member's_sign": {"agree": 2, "disagree": 0}, "on_each_pair's_order": {"agree": 1, "disagree": 0}, "mean_difference": -0.01, "mean_absolute_difference_as_percent_of_the_mean_size": 1.0, "mean_absolute_difference_in_changes_between_members_as_percent_of_their_mean_size": 8.9}, "RPBE against r²SCAN": {"on_each_member's_sign": {"agree": 2, "disagree": 0}, "on_each_pair's_order": {"agree": 1, "disagree": 0}, "mean_difference": 0.29, "mean_absolute_difference_as_percent_of_the_mean_size": 7.6, "mean_absolute_difference_in_changes_between_members_as_percent_of_their_mean_size": 11.1}}}, {"quantity": "change in the ideal work of separation, in eV for each guest, when the boundary is parted into two free faces, with the guest in its lowest form on or just under either face", "methods_and_checks": ["r²SCAN relaxations, from a learned potential's search, with the other methods as single points on those structures, scaled to their own lattices. They're at 0 K, with one guest in a small periodic cell. In our tests on 14 cases in metals, twice the area moved the lowest segregation energy by 0.04 eV on average (6% of the mean size, and at most 0.20 eV), and the change in the work of separation by 0.05 eV on average (5% of the mean size, and at most 0.39 eV). Harder searches on other potentials found a form over 0.05 eV lower, in the bulk or at the boundary, in none of 40 random cases, and on the faces in 1 of 40. This sort passed its lab check, of the sign of a guest's effect on cohesion in metals. Most of those measurements are loose, and the size of the change is unchecked."], "members": [{"member": "Mo", "r²SCAN": 0.4, "PBEsol": 0.54, "RPBE": 0.46}, {"member": "W", "r²SCAN": 0.4, "PBEsol": 0.54, "RPBE": 0.44}], "agreement": {"margin": 0.05, "all methods": {"on_each_member's_sign": {"agree": 2, "disagree": 0}, "on_each_pair's_order": {"agree": 0, "disagree": 0, "too_close_to_tell": 1}}, "PBEsol against r²SCAN": {"on_each_member's_sign": {"agree": 2, "disagree": 0}, "on_each_pair's_order": {"agree": 0, "disagree": 0, "too_close_to_tell": 1}, "mean_difference": 0.14, "mean_absolute_difference_as_percent_of_the_mean_size": 35.0, "mean_absolute_difference_in_changes_between_members_as_percent_of_their_mean_size": null}, "RPBE against r²SCAN": {"on_each_member's_sign": {"agree": 2, "disagree": 0}, "on_each_pair's_order": {"agree": 0, "disagree": 0, "too_close_to_tell": 1}, "mean_difference": 0.05, "mean_absolute_difference_as_percent_of_the_mean_size": 12.5, "mean_absolute_difference_in_changes_between_members_as_percent_of_their_mean_size": null}}}]}